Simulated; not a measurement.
{"formula": "Sr2PtHfO6", "space_group": "P2_1/c", "property": "orbital make-up of the electronic states", "method": {"name": "r²SCAN, with Löwdin's projections of the states", "program": "our DFT code", "known_error": "In our tests on 61 crystals, our DFT code and VASP agreed within 0.05 eV on a centre and 1 point on a share nine times in ten, but another choice of orbitals often changes a share by 10 to 60% of itself, and typically moves a centre by 0.1 eV, or by 0.3 for an early metal's d and 0.7 for a metal's p."}, "notes": ["Our DFT code projects the states on free atoms' orbitals, made orthogonal by Löwdin's method, and our own script averages over energy, so counts and shares are approximate.", "A shell's centre is the mean energy of the middle 80% of its filled states, over all its element's atoms, and its marks are the means around their 10% and 90% points. Its count includes its share of the bonds, so a formally empty shell has one too.", "What a shell has below the lowest energy that is counted, as in the 2s bands of N, O and F, is left out, so its count can be short.", "Energies are from the valence-band top, and states are counted down to −12 eV. A shell may have gaps between its marks, so its centre is a mean and needn't be a level. Weight in a distant band can pull a mark far out, and the centre too.", "The shares of the highest filled and the lowest empty state are means over any states that are degenerate with them. Those within 0.3 eV can differ, since a flatter band nearby can outweigh that state.", "The rest of the states lies in shells that aren't named, such as most elements' outer s, or in no orbital, as between the atoms. Most metals' empty p shells aren't projected on, so their neighbours' counts and shares take in part of that weight.", "The empty d shell of Sr is projected on for the shares, and not for the counts.", "The d shell of Sr is wide enough to take in part of the neighbours' states, so its weight in the filled states can be too high.", "These states are calculated without spin–orbit coupling, which would split Hf 5d and Pt 5d.", "The remaining notes are on the crystal's structure and ground state.", "In our tests on compounds of Rh, Ir, Pd, Pt or Au with oxygen or a halogen, the gap in r²SCAN was typically 30 to 50% narrower than HSE06's, which may itself be too wide."], "structure": {"cell": {"a": 5.694, "b": 5.668, "c": 9.832, "beta": 125.3}, "sites": [["Sr", "4e", 0.2453, 0.0197, 0.749], ["Pt", "2a", 0, 0, 0], ["Hf", "2d", 0.5, 0, 0.5], ["O", "4e", 0.1914, 0.2265, 0.4705], ["O", "4e", 0.2428, 0.7209, 0.4697], ["O", "4e", 0.3043, 0.007, 0.2471]], "relaxed_in": "r²SCAN", "starting_structure": "a guess, made by putting other elements into another crystal's structure, and relaxing or resizing it with learned potentials"}, "values": {"filled_shells": {"Pt 5d": {"electrons_per_atom": 7.6, "centre_eV": -3.84, "lower_mark_eV": -6.4, "upper_mark_eV": -0.3}, "Hf 5d": {"electrons_per_atom": 1.9, "centre_eV": -3.94, "lower_mark_eV": -6.3, "upper_mark_eV": -1.9}, "O 2p": {"electrons_per_atom": 5.1, "centre_eV": -3.09, "lower_mark_eV": -5.9, "upper_mark_eV": -1.0}}, "shares_within_0.3_eV_of_the_valence_band_top_percent": {"O 2p": 55, "Pt 5d": 40, "Sr 4d": 2, "the rest": 2}, "shares_within_0.3_eV_of_the_conduction_band_bottom_percent": {"Pt 5d": 47, "O 2p": 26, "Hf 5d": 14, "Sr 4d": 1, "the rest": 12}, "shares_of_the_highest_filled_state_percent": {"O 2p": 56, "Pt 5d": 40, "Sr 4d": 2, "Hf 5d": 1, "the rest": 1}, "shares_of_the_lowest_empty_state_percent": {"Pt 5d": 48, "O 2p": 22, "Hf 5d": 16, "Sr 4d": 1, "the rest": 13}}, "ground_state": {"method": "r²SCAN", "program": "our DFT code", "energy_above_hull_meV_per_atom": 0, "magnetic_order": "none"}, "run_times": {"this_property": ["Our DFT code, r²SCAN single point with density of states, 2 runs (20 atoms, 75 k-points, 700-point k-mesh for the density of states): 45 to 47 s each on 16 vCPUs (AMD EPYC).", "Of these, the runs added for the analysis of the shells (methods run: r²SCAN) used 13 vCPU-minutes.", "Of these, the runs added for the analysis of the band edges (methods run: r²SCAN) used 12 vCPU-minutes.", "A calculation may also rest on runs that weren't added for it."]}}